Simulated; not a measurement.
{"formula": "La2PtGa7", "space_group": "P4mm", "property": "orbital make-up of the electronic states", "method": {"name": "r²SCAN, with Löwdin's projections of the states", "program": "our DFT code", "known_error": "In our tests on 61 crystals, our DFT code and VASP agreed within 0.05 eV on a centre and 1 point on a share nine times in ten, but another choice of orbitals often changes a share by 10 to 60% of itself, and typically moves a centre by 0.1 eV, or by 0.3 for an early metal's d and 0.7 for a metal's p."}, "notes": ["Our DFT code projects the states on free atoms' orbitals, made orthogonal by Löwdin's method, and our own script averages over energy, so counts and shares are approximate.", "A shell's centre is the mean energy of the middle 80% of its filled states, over all its element's atoms, and its marks are the means around their 10% and 90% points. Its count includes its share of the bonds, so a formally empty shell has one too.", "Energies are from the Fermi level, and states are counted down to −12 eV, or −17 for La 5d, Ga 4s and Ga 4p. A shell may have gaps between its marks, so its centre is a mean and needn't be a level. Weight in a distant band can pull a mark far out, and the centre too.", "Densities of states are of both spins, and are converged to about 5%, except beside narrow peaks and in dips. Those at the Fermi level are averaged over about 0.1 eV, so beside a steep edge they take in its tail.", "The rest of the states lies in shells that aren't named, such as most elements' outer s, or in no orbital, as between the atoms. Most metals' empty p shells aren't projected on, so their neighbours' counts and shares take in part of that weight.", "The d shell of La is wide enough to take in part of the neighbours' states, so its weight in the filled states and at the Fermi level can be too high.", "The f shell of La is empty in the free atom, so its count is mixed in from other states, and its weight in the filled states and at the Fermi level depends much on the projection.", "These states are calculated without spin–orbit coupling, which would split Pt 5d."], "values": {"filled_shells": {"La 5d": {"electrons_per_atom": 2.1, "centre_eV": -2.65, "lower_mark_eV": -7.4, "upper_mark_eV": -0.5}, "La 4f": {"electrons_per_atom": 0.2, "centre_eV": -1.65, "lower_mark_eV": -5.0, "upper_mark_eV": -0.2}, "Pt 5d": {"electrons_per_atom": 8.9, "centre_eV": -3.8, "lower_mark_eV": -5.3, "upper_mark_eV": -2.2}, "Ga 4s": {"electrons_per_atom": 1.0, "centre_eV": -6.74, "lower_mark_eV": -9.9, "upper_mark_eV": -2.2}, "Ga 4p": {"electrons_per_atom": 2.0, "centre_eV": -3.54, "lower_mark_eV": -8.2, "upper_mark_eV": -0.9}}, "states_at_the_fermi_level_per_eV_per_atom": 0.26, "mean_states_per_eV_per_atom_in_ranges_from_the_fermi_level": {"−1.5 to 0 eV": 0.38, "−0.3 to 0 eV": 0.24, "0 to 0.3 eV": 0.28, "0 to 1.5 eV": 0.43}, "shares_at_the_fermi_level_percent": {"Ga 4p": 46, "La 5d": 24, "Ga 4s": 14, "La 4f": 7, "Pt 5d": 5, "the rest": 4}, "states_at_the_fermi_level_per_eV_per_atom_of_its_element": {"La 5d": 0.32, "La 4f": 0.095, "Pt 5d": 0.12, "Ga 4s": 0.051, "Ga 4p": 0.17}}, "structure": {"cell": {"a": 4.392, "c": 10.457}, "sites": [["La", "1a", 0, 0, 0], ["La", "1b", 0.5, 0.5, 0.4889], ["Pt", "1a", 0, 0, 0.3544], ["Ga", "1a", 0, 0, 0.5894], ["Ga", "1b", 0.5, 0.5, 0.1002], ["Ga", "1b", 0.5, 0.5, 0.8635], ["Ga", "2c", 0.5, 0, 0.2405], ["Ga", "2c", 0.5, 0, 0.7332]], "relaxed_in": "r²SCAN", "starting_structure": "a guess, made by putting other elements into another crystal's structure, and relaxing or resizing it with learned potentials"}, "ground_state": {"method": "r²SCAN", "program": "our DFT code", "energy_above_hull_meV_per_atom": 0, "magnetic_order": "none"}, "notes_on_the_results": {"notes": ["Within 1.5 eV of the Fermi level the density of states, per eV and atom and averaged over about 0.1 eV, is highest (0.71) at the upper end of that range. Within 1.5 eV of the Fermi level it is lowest (0.20) at +0.30 eV."]}, "run_times": {"this_property": ["Our DFT code, r²SCAN single point with density of states (10 atoms, 256 k-points, 1,575-point k-mesh for the density of states): 53 s on 16 vCPUs (AMD EPYC)."]}}